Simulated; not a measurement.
{"material": "P4₂/mnm TiO₂(100) on P2/c GdTaO₄(010)", "family": "junctions of semiconductors and insulators", "design": {"substrate": "GdTaO4", "film": "TiO2", "fit": 1}, "method": "One abrupt interface between two stoichiometric slabs in vacuum, at 0 K, with the film strained to the substrate. Indices are on the axes of each space group's standard setting. Each crystal was relaxed beforehand in r²SCAN+rVV10 in VASP. The learned potential PET-MAD ranked its faces and endings, and with D3 chose the arrangement, and but for magnetic metals and some other magnets set the film's thinning and inner displacements and each slab's far face, which DFT holds as they are. r²SCAN+rVV10 in our DFT code (PAW, 480 eV, dipole correction) relaxed up to 6 Å on each side of the interface, and the same atoms of each slab alone, for up to three pairs of endings. The values are those of the pair with the highest work of separation less the cost of its two cuts, which is the potential's less what the bare slabs gain in DFT. Band edges are those of the unstrained bulk crystals in HSE06, plus any spin–orbit shift from r²SCAN in VASP, lined up by the atoms' potentials in each slab's middle, and followed to the interface along any field there.", "check_against_measurements": {"summary": "The valence offsets were compared with published measurements on 103 pairs, whatever face was measured, and the conduction offsets on 40, many of them derived from measured gaps. They were 0.91 and 0.93 eV off (root mean square). Half of the valence offsets were within 0.38 eV, but 19 missed by over 1 eV, and the worst by 3.9 eV. Sorted afterwards, those with a face that is said to be made neutral by a partly filled plane, or with a warning of a field, did no better than predicting no change, and those with a gap of over 6 eV were about 1.2 eV off. The work and the dipole are unchecked. About a fifth of the library was added after this comparison: most of its magnets, ordered alloys and semimetals, every crystal of over 24 atoms, and those with Pr, Nd or a noble gas.", "properties": {"valence offset": {"bar": "missed, with a mean error in a change of 0.92 eV, against a bar of 0.35 and 1.76 for predicting no change", "least_change_taken_as_resolved": "0.95 eV"}, "conduction offset": {"bar": "missed, with a mean error in a change of 0.70 eV, against a bar of 0.35 and 1.42 for predicting no change", "least_change_taken_as_resolved": "0.95 eV"}}}, "known_limit": "Where our DFT code holds a lanthanide's 4f shell in the core, it uses pslibrary's PAW files with an added f projector. That projector was set by agreement with VASP, so a repeat in VASP isn't wholly independent.", "warnings": ["The 4f electrons of Gd are held in the core, as for a trivalent atom, by pslibrary's PAW files with an added f projector that was set by agreement with VASP.", "Nothing tests how far the two crystals would react in time, or whether this interface could be grown. Other faces, endings or oxygen contents can give very different values."], "caution": "Some of these results are doubtful; see the notes after them.", "substrate": {"formula": "GdTaO4", "space_group": "P2/c", "lattice_lengths_A": [5.141, 5.462, 5.326], "face": "(010)", "cells_in_the_ending": 1, "outer_planes_before_relaxing": "O₂, Gd at 0.8 Å, Ta at 1.2 Å, O₂ at 1.9 Å", "on_the_relaxed_bare_face": "each element's outermost atom lies at a depth of 0.0 Å for O, 0.9 Å for Gd and 1.1 Å for Ta", "hse06_gap_eV": 5.6, "r2scan_rvv10_gap_without_spin_orbit_coupling_eV": 4.54, "spin_orbit_coupling_included": true, "bare_ionisation_energy_eV": 8.5, "bare_electron_affinity_eV": 2.9}, "film": {"formula": "TiO2", "space_group": "P4_2/mnm", "lattice_lengths_A": [4.587, 4.587, 2.957], "face": "(100)", "cells_in_the_ending": 1, "outer_planes_before_relaxing": "O, Ti at 0.9 Å, O at 1.8 Å, O at 2.3 Å", "on_the_relaxed_bare_face": "each element's outermost atom lies at a depth of 0.0 Å for O and 0.9 Å for Ti", "note": "The lattice lengths are the unstrained crystal's, and the bare levels the strained film's.", "hse06_gap_eV": 3.37, "r2scan_rvv10_gap_without_spin_orbit_coupling_eV": 2.21, "spin_orbit_coupling_included": false, "bare_ionisation_energy_eV": 8.27, "bare_electron_affinity_eV": 4.9}, "fit": "4 cells of TiO₂(100) on 2 of GdTaO₄(010), with [011] along [001], in 54.4 Å² and 192 atoms; the film is strained by +3.0% and −2.8% in the plane and +0.2% along its normal", "values": {"valence_offset_eV": 0.5, "conduction_offset_eV": -1.73, "work_of_separation_J_per_m2": 1.39, "shortest_distance_across_A": 1.97, "interface_dipole_eV": 0.27, "alignment": "straddling (type I), with the lower conduction edge in TiO₂ and the higher valence edge in TiO₂"}, "standard_errors": {}, "definitions": {"valence_offset_eV": "The film's valence edge less the substrate's.", "conduction_offset_eV": "The film's conduction edge less the substrate's.", "work_of_separation_J_per_m2": "The energy to part the interface into two relaxed slabs, with the film still strained.", "shortest_distance_across_A": "The shortest distance between an atom of the substrate and one of the film.", "interface_dipole_eV": "How far joining raises the film's levels against the substrate's, from where a common vacuum level puts them."}, "search": ["the learned potential PET-MAD, with D3's dispersion, relaxed 32 placings, and has a work of separation of 1.43 J/m² for this one", "GdTaO₄ ends, before relaxing and in one cell of its face, in O₂, Gd at 0.8 Å, Ta at 1.2 Å, O₂ at 1.9 Å", "TiO₂ ends, before relaxing and in one cell of its face, in O, Ti at 0.9 Å, O at 1.8 Å, O at 2.3 Å", "the potential has no spin, and was given Y in place of Gd"], "other_endings": [], "bonding": "shortest distance across 1.97 Å (Ti–O, the film's atom first); contacts within 1.17 times their covalent radii and 0.7 Å of both atoms' shortest: Ti–O 7.4 per nm² at 1.97–2.07 Å, O–Ta 1.8 per nm² at 2.17 Å, O–Gd 7.4 per nm² at 2.24–2.38 Å", "structure": {"cell_A": [[0.619, 5.29, 0.0], [-10.282, 0.0, 0.0], [0.0, 0.0, 53.76]], "symbols": "O O Gd Ta O O O O Ta Gd O O O O Gd Ta O O O O Ta Gd O O O O Gd Ta O O O O Ta Gd O O O O Gd Ta O O O O Ta Gd O O O O Gd Ta O O O O Ta Gd O O O O Gd Ta O O O O Ta Gd O O O O Gd Ta O O O O Ta Gd O O O O Gd Ta O O O O Ta Gd O O O Ti O O Ti O O Ti O O Ti O O Ti O O Ti O O Ti O O Ti O O Ti O O Ti O O Ti O O Ti O O Ti O O Ti O O Ti O O Ti O O Ti O O Ti O O Ti O O Ti O O Ti O O Ti O O Ti O O Ti O O Ti O O Ti O O Ti O O Ti O O Ti O O Ti O O Ti O O Ti O", "substrate_atoms": 96, "positions_from_the_learned_potential_A": [[-3.09, 5.06, 7.13], [-1.12, 2.88, 7.14], [-4.99, 1.32, 8.09], [-2.11, 3.97, 8.24], [-3.48, 2.73, 8.98], [-0.73, 5.21, 8.98], [-1.09, 2.58, 9.79], [-3.75, 0.06, 9.79], [-2.42, 1.32, 10.47], [-4.68, 3.97, 10.83], [-1.23, 0.51, 11.66], [-3.6, 2.14, 11.66], [-3.29, 4.75, 12.55], [-0.92, 3.18, 12.55], [-4.99, 1.32, 13.38], [-2.11, 3.97, 13.77], [-3.44, 2.69, 14.49], [-0.77, 5.24, 14.49], [-1.08, 2.6, 15.16], [-3.75, 0.04, 15.16], [-2.42, 1.32, 15.88], [-4.68, 3.97, 16.27], [-1.23, 0.54, 17.1], [-3.6, 2.1, 17.1], [-3.29, 4.75, 18.01], [-0.92, 3.18, 18.01], [-4.99, 1.32, 18.84], [-2.11, 3.97, 19.23], [-3.44, 2.69, 19.95], [-0.77, 5.24, 19.95], [-1.08, 2.6, 20.62], [-3.75, 0.04, 20.62], [-2.42, 1.32, 21.34], [-4.68, 3.97, 21.73], [-1.23, 0.54, 22.56], [-3.6, 2.1, 22.56], [-3.27, 4.72, 23.39], [-0.92, 3.19, 23.45], [-4.93, 1.33, 24.23], [-2.12, 3.96, 24.67], [-3.47, 2.77, 25.44], [-0.76, 5.15, 25.49], [-1.08, 2.49, 26.03], [-3.76, 0.21, 25.84], [-2.44, 1.26, 26.94], [-4.62, 4.06, 27.05], [-1.02, 0.67, 28.02], [-3.1, 2.57, 28.12], [-8.23, 5.06, 7.13], [-6.27, 2.88, 7.14], [0.15, 1.32, 8.09], [-7.25, 3.97, 8.24], [-8.62, 2.73, 8.98], [-5.88, 5.21, 8.98], [-6.23, 2.58, 9.79], [-8.89, 0.06, 9.79], [-7.56, 1.32, 10.47], [0.46, 3.97, 10.83], [-6.38, 0.51, 11.66], [-8.74, 2.14, 11.66], [-8.43, 4.75, 12.55], [-6.07, 3.18, 12.55], [-10.13, 1.32, 13.38], [-7.25, 3.97, 13.77], [-8.58, 2.69, 14.49], [-5.91, 5.24, 14.49], [-6.22, 2.6, 15.16], [-8.89, 0.04, 15.16], [-7.56, 1.32, 15.88], [0.46, 3.97, 16.27], [-6.38, 0.54, 17.1], [-8.74, 2.1, 17.1], [-8.43, 4.75, 18.01], [-6.07, 3.18, 18.01], [-10.13, 1.32, 18.84], [-7.25, 3.97, 19.23], [-8.58, 2.69, 19.95], [-5.91, 5.24, 19.95], [-6.22, 2.6, 20.62], [-8.89, 0.04, 20.62], [-7.56, 1.32, 21.34], [0.46, 3.97, 21.73], [-6.38, 0.54, 22.56], [-8.74, 2.1, 22.56], [-8.44, 4.76, 23.41], [-6.07, 3.19, 23.38], [0.09, 1.32, 24.29], [-7.24, 3.97, 24.59], [-8.58, 2.72, 25.35], [-5.87, 5.22, 25.35], [-6.18, 2.55, 25.91], [-8.88, 0.09, 25.95], [-7.5, 1.32, 26.64], [-9.77, 3.89, 27.04], [-6.7, 0.35, 28.04], [-8.54, 2.11, 28.0], [-3.34, 5.23, 46.63], [-4.9, 5.03, 45.69], [-4.76, 1.45, 44.91], [-4.37, 4.01, 44.29], [-2.52, 3.76, 43.43], [-6.26, 1.05, 42.56], [-3.24, 5.02, 42.01], [-4.98, 5.1, 41.12], [-4.64, 1.27, 40.23], [-4.33, 3.91, 39.71], [-2.56, 3.78, 38.82], [-6.24, 1.0, 37.94], [-3.21, 4.97, 37.41], [-4.98, 5.1, 36.52], [-4.64, 1.27, 35.64], [-4.33, 3.91, 35.11], [-2.56, 3.78, 34.23], [-6.28, 0.99, 33.31], [-3.23, 5.02, 32.84], [-4.87, 5.12, 31.97], [-4.66, 1.37, 31.03], [-4.11, 4.03, 30.53], [-2.45, 3.91, 29.42], [-5.71, 2.86, 28.54], [-6.06, 3.9, 46.63], [-7.62, 3.71, 45.69], [-7.49, 0.13, 44.91], [-7.1, 2.69, 44.29], [-5.25, 2.43, 43.43], [-8.37, 5.01, 42.56], [-5.96, 3.69, 42.01], [-7.7, 3.78, 41.12], [-6.74, 5.24, 40.23], [-7.05, 2.59, 39.71], [-5.29, 2.46, 38.82], [-8.35, 4.97, 37.94], [-5.93, 3.65, 37.41], [-7.7, 3.78, 36.52], [-6.74, 5.24, 35.64], [-7.05, 2.59, 35.11], [-5.29, 2.46, 34.23], [-8.31, 4.96, 33.34], [-5.86, 3.58, 32.7], [-7.82, 3.68, 31.98], [-6.61, 4.83, 30.75], [-7.32, 2.27, 30.67], [-5.61, 2.91, 30.22], [-8.54, 4.82, 28.81], [-8.79, 2.58, 46.63], [-0.07, 2.39, 45.69], [-9.59, 4.1, 44.91], [-9.82, 1.37, 44.29], [-7.97, 1.11, 43.43], [-0.81, 3.69, 42.56], [-8.69, 2.37, 42.01], [-0.15, 2.46, 41.12], [-9.47, 3.91, 40.23], [-9.78, 1.27, 39.71], [-8.01, 1.13, 38.82], [-0.79, 3.65, 37.94], [-8.66, 2.33, 37.41], [-0.15, 2.46, 36.52], [-9.47, 3.91, 35.64], [-9.78, 1.27, 35.11], [-8.01, 1.13, 34.23], [-0.81, 3.66, 33.35], [-8.72, 2.32, 32.9], [-0.24, 2.43, 31.93], [-9.48, 3.94, 31.15], [-9.73, 1.27, 30.52], [-8.09, 0.84, 29.51], [-0.69, 3.61, 28.9], [-1.23, 1.26, 46.63], [-2.79, 1.07, 45.69], [-2.04, 2.78, 44.91], [-2.27, 0.05, 44.29], [0.2, 5.08, 43.43], [-3.54, 2.37, 42.56], [-1.13, 1.05, 42.01], [-2.87, 1.13, 41.12], [-1.91, 2.59, 40.23], [-1.6, 5.23, 39.71], [0.16, 5.1, 38.82], [-3.52, 2.33, 37.94], [-1.1, 1.0, 37.41], [-2.87, 1.13, 36.52], [-1.91, 2.59, 35.64], [-1.6, 5.23, 35.11], [0.16, 5.1, 34.23], [-3.51, 2.34, 33.36], [-1.08, 1.01, 32.82], [-2.92, 1.25, 31.85], [-1.9, 2.59, 31.05], [-1.61, 5.29, 30.57], [0.12, 5.16, 29.78], [-2.92, 5.17, 28.22]], "relaxed_positions_A": [[-3.09, 5.06, 7.13], [-1.12, 2.88, 7.14], [-4.99, 1.32, 8.09], [-2.11, 3.97, 8.24], [-3.48, 2.73, 8.98], [-0.73, 5.21, 8.98], [-1.09, 2.58, 9.79], [-3.75, 0.06, 9.79], [-2.42, 1.32, 10.47], [-4.68, 3.97, 10.83], [-1.23, 0.51, 11.66], [-3.6, 2.14, 11.66], [-3.29, 4.75, 12.55], [-0.92, 3.18, 12.55], [-4.99, 1.32, 13.38], [-2.11, 3.97, 13.77], [-3.44, 2.69, 14.49], [-0.77, 5.24, 14.49], [-1.08, 2.6, 15.16], [-3.75, 0.04, 15.16], [-2.42, 1.32, 15.88], [-4.68, 3.97, 16.27], [-1.23, 0.54, 17.1], [-3.6, 2.1, 17.1], [-3.29, 4.75, 18.01], [-0.92, 3.18, 18.01], [-4.99, 1.32, 18.84], [-2.11, 3.97, 19.23], [-3.44, 2.69, 19.95], [-0.77, 5.24, 19.95], [-1.08, 2.6, 20.62], [-3.75, 0.04, 20.62], [-2.42, 1.32, 21.34], [-4.68, 3.97, 21.73], [-1.23, 0.54, 22.56], [-3.6, 2.1, 22.56], [-3.27, 4.71, 23.45], [-0.92, 3.2, 23.5], [-4.93, 1.34, 24.25], [-2.12, 3.96, 24.73], [-3.47, 2.76, 25.5], [-0.76, 5.16, 25.53], [-1.09, 2.51, 26.09], [-3.77, 0.2, 25.9], [-2.45, 1.26, 26.98], [-4.63, 4.06, 27.13], [-1.01, 0.67, 28.06], [-3.1, 2.56, 28.19], [-8.23, 5.06, 7.13], [-6.27, 2.88, 7.14], [0.15, 1.32, 8.09], [-7.25, 3.97, 8.24], [-8.62, 2.73, 8.98], [-5.88, 5.21, 8.98], [-6.23, 2.58, 9.79], [-8.89, 0.06, 9.79], [-7.56, 1.32, 10.47], [0.46, 3.97, 10.83], [-6.38, 0.51, 11.66], [-8.74, 2.14, 11.66], [-8.43, 4.75, 12.55], [-6.07, 3.18, 12.55], [-10.13, 1.32, 13.38], [-7.25, 3.97, 13.77], [-8.58, 2.69, 14.49], [-5.91, 5.24, 14.49], [-6.22, 2.6, 15.16], [-8.89, 0.04, 15.16], [-7.56, 1.32, 15.88], [0.46, 3.97, 16.27], [-6.38, 0.54, 17.1], [-8.74, 2.1, 17.1], [-8.43, 4.75, 18.01], [-6.07, 3.18, 18.01], [-10.13, 1.32, 18.84], [-7.25, 3.97, 19.23], [-8.58, 2.69, 19.95], [-5.91, 5.24, 19.95], [-6.22, 2.6, 20.62], [-8.89, 0.04, 20.62], [-7.56, 1.32, 21.34], [0.46, 3.97, 21.73], [-6.38, 0.54, 22.56], [-8.74, 2.1, 22.56], [-8.43, 4.75, 23.46], [-6.08, 3.2, 23.42], [0.1, 1.31, 24.32], [-7.24, 3.97, 24.65], [-8.58, 2.7, 25.4], [-5.88, 5.22, 25.4], [-6.18, 2.56, 25.98], [-8.88, 0.08, 26.02], [-7.5, 1.31, 26.69], [-9.77, 3.89, 27.11], [-6.72, 0.33, 28.1], [-8.53, 2.1, 28.06], [-3.36, 5.25, 46.7], [-4.92, 5.06, 45.76], [-4.78, 1.48, 44.98], [-4.39, 4.03, 44.36], [-2.54, 3.78, 43.5], [-6.28, 1.07, 42.63], [-3.26, 5.04, 42.08], [-5.0, 5.12, 41.19], [-4.66, 1.29, 40.3], [-4.35, 3.93, 39.78], [-2.58, 3.8, 38.89], [-6.26, 1.02, 38.01], [-3.23, 4.99, 37.48], [-5.0, 5.12, 36.59], [-4.66, 1.29, 35.71], [-4.35, 3.93, 35.18], [-2.58, 3.8, 34.3], [-6.29, 1.01, 33.38], [-3.24, 5.02, 32.9], [-4.89, 5.17, 32.01], [-4.67, 1.38, 31.11], [-4.14, 4.05, 30.57], [-2.44, 3.9, 29.5], [-5.73, 2.81, 28.62], [-6.08, 3.92, 46.7], [-7.64, 3.73, 45.76], [-7.5, 0.15, 44.98], [-7.12, 2.71, 44.36], [-5.26, 2.45, 43.5], [-8.39, 5.03, 42.63], [-5.98, 3.71, 42.08], [-7.72, 3.8, 41.19], [-6.76, 5.26, 40.3], [-7.07, 2.61, 39.78], [-5.31, 2.48, 38.89], [-8.37, 4.99, 38.01], [-5.95, 3.67, 37.48], [-7.72, 3.8, 36.59], [-6.76, 5.26, 35.71], [-7.07, 2.61, 35.18], [-5.31, 2.48, 34.3], [-8.32, 4.98, 33.42], [-5.88, 3.6, 32.79], [-7.82, 3.71, 32.06], [-6.61, 4.86, 30.83], [-7.33, 2.29, 30.75], [-5.6, 2.9, 30.3], [-8.53, 4.83, 28.91], [-8.81, 2.6, 46.7], [-0.09, 2.41, 45.76], [-9.61, 4.12, 44.98], [-9.84, 1.39, 44.36], [-7.99, 1.13, 43.5], [-0.83, 3.71, 42.63], [-8.71, 2.39, 42.08], [-0.16, 2.48, 41.19], [-9.49, 3.93, 40.3], [-9.8, 1.29, 39.78], [-8.03, 1.15, 38.89], [-0.81, 3.67, 38.01], [-8.68, 2.35, 37.48], [-0.16, 2.48, 36.59], [-9.49, 3.93, 35.71], [-9.8, 1.29, 35.18], [-8.03, 1.15, 34.3], [-0.83, 3.68, 33.42], [-8.74, 2.34, 32.96], [-0.23, 2.5, 31.97], [-9.5, 3.98, 31.24], [-9.76, 1.31, 30.58], [-8.08, 0.87, 29.57], [-0.69, 3.62, 29.0], [-1.25, 1.28, 46.7], [-2.81, 1.09, 45.76], [-2.05, 2.8, 44.98], [-2.29, 0.07, 44.36], [0.19, 5.1, 43.5], [-3.55, 2.39, 42.63], [-1.15, 1.07, 42.08], [-2.89, 1.16, 41.19], [-1.93, 2.61, 40.3], [-1.62, 5.25, 39.78], [0.14, 5.12, 38.89], [-3.54, 2.35, 38.01], [-1.12, 1.02, 37.48], [-2.89, 1.16, 36.59], [-1.93, 2.61, 35.71], [-1.62, 5.25, 35.18], [0.14, 5.12, 34.3], [-3.53, 2.35, 33.44], [-1.1, 1.03, 32.9], [-2.88, 1.22, 31.96], [-1.93, 2.62, 31.14], [-1.62, 5.31, 30.63], [0.11, 5.22, 29.81], [-2.88, 5.17, 28.28]], "largest_force_eV_per_A": 0.065}, "notes_on_the_results": {"warnings": ["The joined cell has rearranged, moving an atom of O in TiO₂ by 2.9 Å, and another search could end elsewhere.", "The crystals have begun to react or mix, and the values include that. These atoms have lost at least half of their shortest bonds to their own crystal, and are bonded to the other: 1 O of TiO₂ (from Ti to Gd) and 1 O of TiO₂ (from Ti to Ta)."]}, "run_times": ["structure search with the learned potential PET-MAD and D3 (192 atoms): 400 s on 16 vCPUs (Intel Xeon).", "r²SCAN+rVV10 potentials and edges of a bulk crystal in our DFT code (12 atoms): 5 s on 16 vCPUs (AMD EPYC).", "HSE06 band edges of a bulk crystal in our DFT code (12 atoms): 31 s on 16 vCPUs (AMD EPYC).", "r²SCAN+rVV10 potentials and edges of a bulk crystal in our DFT code (6 atoms): 4 s on 16 vCPUs (AMD EPYC).", "HSE06 band edges of a bulk crystal in our DFT code (6 atoms): 6 s on 16 vCPUs (AMD EPYC).", "r²SCAN+rVV10 relaxation of a slab in our DFT code, 2 runs (96 to 192 atoms): 380 to 3,195 s each on 16 vCPUs (AMD EPYC).", "r²SCAN+rVV10 single point of a slab in our DFT code, 2 runs (96 to 192 atoms): 178 to 523 s each on 16 vCPUs (AMD EPYC, Intel Xeon).", "r²SCAN+rVV10 relaxation of a slab in our DFT code (96 atoms): 85 s on 16 vCPUs (AMD EPYC).", "r²SCAN+rVV10 single point of a slab in our DFT code (96 atoms): 54 s on 16 vCPUs (Intel Xeon)."]}